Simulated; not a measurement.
{"material": "F-43m SiGe(110) on Pnma PrScO₃(100)", "family": "junctions of semiconductors and insulators", "design": {"substrate": "PrScO3", "film": "SiGe", "fit": 1}, "method": "One abrupt interface between two stoichiometric slabs in vacuum, at 0 K, with the film strained to the substrate. Indices are on the axes of each space group's standard setting. Each crystal was relaxed beforehand in r²SCAN+rVV10 in VASP. The learned potential PET-MAD ranked its faces and endings, and with D3 chose the arrangement, and but for magnetic metals and some other magnets set the film's thinning and inner displacements and each slab's far face, which DFT holds as they are. r²SCAN+rVV10 in our DFT code (PAW, 480 eV, dipole correction) relaxed up to 6 Å on each side of the interface, and the same atoms of each slab alone, for up to three pairs of endings. The values are those of the pair with the highest work of separation less the cost of its two cuts, which is the potential's less what the bare slabs gain in DFT. Band edges are those of the unstrained bulk crystals in HSE06, plus any spin–orbit shift from r²SCAN in VASP, lined up by the atoms' potentials in each slab's middle, and followed to the interface along any field there.", "check_against_measurements": {"summary": "The valence offsets were compared with published measurements on 103 pairs, whatever face was measured, and the conduction offsets on 40, many of them derived from measured gaps. They were 0.91 and 0.93 eV off (root mean square). Half of the valence offsets were within 0.38 eV, but 19 missed by over 1 eV, and the worst by 3.9 eV. Sorted afterwards, those with a face that is said to be made neutral by a partly filled plane, or with a warning of a field, did no better than predicting no change, and those with a gap of over 6 eV were about 1.2 eV off. The work and the dipole are unchecked. About a fifth of the library was added after this comparison: most of its magnets, ordered alloys and semimetals, every crystal of over 24 atoms, and those with Pr, Nd or a noble gas.", "properties": {"valence offset": {"bar": "missed, with a mean error in a change of 0.92 eV, against a bar of 0.35 and 1.76 for predicting no change", "least_change_taken_as_resolved": "0.95 eV"}, "conduction offset": {"bar": "missed, with a mean error in a change of 0.70 eV, against a bar of 0.35 and 1.42 for predicting no change", "least_change_taken_as_resolved": "0.95 eV"}}}, "known_limit": "Our DFT code often warns that a k-mesh, which is shifted off Γ, lacks the crystal's symmetry. For 107 bulk crystals with that warning, the HSE06 gaps were within 0.1 eV of VASP's. Its effect on the slabs is untested.", "warnings": ["The 4f electrons of Pr are held in the core, as for a trivalent atom, by pslibrary's PAW files with an added f projector that was set by agreement with VASP.", "In real PrScO₃, 4f levels can lie inside this gap, which may then be narrower by over 1 eV, with a higher valence edge, and neither code has them.", "Nothing tests how far the two crystals would react in time, or whether this interface could be grown. Other faces, endings or oxygen contents can give very different values."], "caution": "Some of these results are doubtful; see the notes after them.", "substrate": {"formula": "PrScO3", "space_group": "Pnma", "lattice_lengths_A": [5.805, 8.038, 5.608], "face": "(100)", "cells_in_the_ending": 1, "outer_planes_before_relaxing": "O₂, PrO at 0.9 Å, Sc₂O at 1.2 Å, Pr at 1.5 Å", "on_the_relaxed_bare_face": "each element's outermost atom lies at a depth of 0.0 Å for O, 0.7 Å for Pr and 0.9 Å for Sc", "hse06_gap_eV": 6.07, "r2scan_rvv10_gap_without_spin_orbit_coupling_eV": 4.87, "spin_orbit_coupling_included": true, "bare_ionisation_energy_eV": 7.08, "bare_electron_affinity_eV": 1.01}, "film": {"formula": "SiGe", "space_group": "F-43m", "lattice_lengths_A": [5.53, 5.53, 5.53], "face": "(110)", "cells_in_the_ending": 1, "outer_planes_before_relaxing": "SiGe, SiGe at 2.0 Å", "on_the_relaxed_bare_face": "each element's outermost atom lies at a depth of 0.0 Å for Ge and 0.7 Å for Si", "note": "The lattice lengths are the unstrained crystal's, and the bare levels the strained film's.", "hse06_gap_eV": 1.01, "r2scan_rvv10_gap_without_spin_orbit_coupling_eV": 0.72, "spin_orbit_coupling_included": true, "bare_ionisation_energy_eV": 5.19, "bare_electron_affinity_eV": 4.18}, "fit": "2 cells of SiGe(110) on 1 of PrScO₃(100), with [001] along [001], in 45.1 Å² and 122 atoms; the film is strained by +2.8% and +1.4% in the plane and −0.9% along its normal", "values": {"valence_offset_eV": 3.94, "conduction_offset_eV": -1.11, "work_of_separation_J_per_m2": 1.96, "shortest_distance_across_A": 1.71, "interface_dipole_eV": 2.05, "alignment": "straddling (type I), with the lower conduction edge in SiGe and the higher valence edge in SiGe"}, "standard_errors": {}, "definitions": {"valence_offset_eV": "The film's valence edge less the substrate's.", "conduction_offset_eV": "The film's conduction edge less the substrate's.", "work_of_separation_J_per_m2": "The energy to part the interface into two relaxed slabs, with the film still strained.", "shortest_distance_across_A": "The shortest distance between an atom of the substrate and one of the film.", "interface_dipole_eV": "How far joining raises the film's levels against the substrate's, from where a common vacuum level puts them."}, "search": ["the learned potential PET-MAD, with D3's dispersion, relaxed 32 placings, and has a work of separation of 2.02 J/m² for this one", "PrScO₃ ends, before relaxing and in one cell of its face, in O₂, PrO at 0.9 Å, Sc₂O at 1.2 Å, Pr at 1.5 Å", "SiGe ends, before relaxing and in one cell of its face, in SiGe, SiGe at 2.0 Å", "the far face of SiGe, away from the interface, is capped with hydrogen, which the count of atoms includes", "the potential has no spin, and was given La in place of Pr"], "other_endings": [], "bonding": "shortest distance across 1.71 Å (Si–O, the film's atom first); contacts within 1.17 times their covalent radii and 0.7 Å of both atoms' shortest: Si–O 4.4 per nm² at 1.71 Å, Ge–Pr 4.4 per nm² at 2.92–3.12 Å", "structure": {"cell_A": [[5.608, 0.0, 0.0], [0.0, 8.038, 0.0], [0.0, 0.0, 57.6]], "symbols": "O O Pr O Sc Sc O Pr O O O O Pr O Sc Sc O Pr O O O O Pr O Sc Sc O Pr O O O O Pr O Sc Sc O Pr O O O O Pr O Sc Sc O Pr O O O O Pr O Sc Sc O Pr O O O O Pr O Sc Sc O Pr O O Ge Si Ge Si Ge Si Ge Si Ge Si Ge Si Ge Si Ge Si Ge Si Ge Si Ge Si Ge Si H H Ge Si Ge Si Ge Si Ge Si Ge Si Ge Si Ge Si Ge Si Ge Si Ge Si Ge Si Ge Si H H", "substrate_atoms": 70, "positions_from_the_learned_potential_A": [[3.66, 3.91, 7.1], [3.66, 0.11, 7.1], [2.9, 6.03, 7.8], [0.49, 2.01, 7.72], [5.44, 0.1, 8.05], [5.44, 3.92, 8.04], [5.23, 6.03, 8.09], [2.77, 2.01, 8.16], [1.62, 4.41, 9.16], [1.62, 7.64, 9.16], [4.5, 3.62, 9.77], [4.5, 0.39, 9.77], [0.1, 6.03, 10.57], [2.24, 2.01, 10.67], [2.77, 0.02, 10.87], [2.77, 4.01, 10.87], [3.34, 6.03, 11.01], [5.54, 2.01, 11.21], [1.12, 4.46, 12.07], [1.12, 7.6, 12.07], [3.93, 3.58, 12.64], [3.93, 0.44, 12.64], [2.73, 6.03, 13.49], [0.58, 2.01, 13.59], [0.0, 0.0, 13.8], [0.0, 4.02, 13.8], [5.02, 6.03, 14.02], [2.88, 2.01, 14.12], [1.68, 4.46, 14.97], [1.68, 7.6, 14.97], [4.49, 3.58, 15.54], [4.49, 0.44, 15.54], [0.08, 6.03, 16.39], [2.22, 2.01, 16.49], [2.8, 0.0, 16.71], [2.8, 4.02, 16.71], [3.39, 6.03, 16.92], [5.53, 2.01, 17.02], [1.12, 4.46, 17.87], [1.12, 7.6, 17.87], [3.93, 3.58, 18.44], [3.93, 0.44, 18.44], [2.73, 6.03, 19.3], [0.58, 2.01, 19.39], [0.0, 0.0, 19.61], [0.0, 4.02, 19.61], [5.02, 6.03, 19.82], [2.88, 2.01, 19.92], [1.68, 4.46, 20.77], [1.68, 7.6, 20.77], [4.49, 3.61, 21.34], [4.5, 0.41, 21.34], [0.05, 6.03, 22.34], [2.34, 2.01, 22.42], [2.81, 8.01, 22.45], [2.81, 4.05, 22.45], [3.3, 6.03, 22.68], [5.56, 2.01, 22.73], [1.18, 4.3, 23.71], [1.18, 7.76, 23.71], [3.92, 3.72, 24.26], [3.91, 0.29, 24.26], [2.82, 6.03, 25.09], [0.36, 2.01, 25.07], [5.6, 7.98, 25.38], [5.6, 4.08, 25.38], [5.22, 6.03, 24.96], [2.66, 2.01, 25.26], [1.76, 4.15, 26.52], [1.76, 7.88, 26.52], [1.02, 4.0, 49.22], [5.3, 6.01, 49.24], [3.85, 1.99, 47.34], [2.48, 4.0, 47.34], [1.05, 3.99, 45.4], [5.27, 1.98, 45.4], [3.85, 1.98, 43.46], [2.47, 3.99, 43.46], [1.04, 3.99, 41.53], [5.27, 1.98, 41.53], [3.85, 1.98, 39.59], [2.47, 3.99, 39.59], [1.04, 3.99, 37.65], [5.27, 1.98, 37.65], [3.85, 1.98, 35.72], [2.47, 3.99, 35.71], [1.04, 3.99, 33.78], [5.27, 1.98, 33.78], [3.85, 1.98, 31.84], [2.46, 3.99, 31.83], [1.03, 3.99, 29.9], [5.26, 1.99, 29.89], [3.96, 1.99, 27.93], [2.54, 4.06, 28.01], [1.87, 4.0, 50.5], [4.46, 6.01, 50.47], [1.02, 8.02, 49.22], [5.3, 1.99, 49.24], [3.85, 6.0, 47.34], [2.48, 8.01, 47.34], [1.05, 8.01, 45.4], [5.27, 6.0, 45.4], [3.85, 6.0, 43.46], [2.47, 8.01, 43.46], [1.04, 8.01, 41.53], [5.27, 6.0, 41.53], [3.85, 6.0, 39.59], [2.47, 8.01, 39.59], [1.04, 8.01, 37.65], [5.27, 6.0, 37.65], [3.85, 6.0, 35.72], [2.47, 8.01, 35.71], [1.04, 8.01, 33.78], [5.27, 6.0, 33.78], [3.84, 6.0, 31.85], [2.46, 8.01, 31.83], [1.03, 8.01, 29.9], [5.28, 6.01, 29.93], [4.01, 6.01, 27.96], [2.55, 7.97, 28.01], [1.87, 8.02, 50.5], [4.46, 1.99, 50.47]], "relaxed_positions_A": [[3.66, 3.91, 7.1], [3.66, 0.11, 7.1], [2.9, 6.03, 7.8], [0.49, 2.01, 7.72], [5.44, 0.1, 8.05], [5.44, 3.92, 8.04], [5.23, 6.03, 8.09], [2.77, 2.01, 8.16], [1.62, 4.41, 9.16], [1.62, 7.64, 9.16], [4.5, 3.62, 9.77], [4.5, 0.39, 9.77], [0.1, 6.03, 10.57], [2.24, 2.01, 10.67], [2.77, 0.02, 10.87], [2.77, 4.01, 10.87], [3.34, 6.03, 11.01], [5.54, 2.01, 11.21], [1.12, 4.46, 12.07], [1.12, 7.6, 12.07], [3.93, 3.58, 12.64], [3.93, 0.44, 12.64], [2.73, 6.03, 13.49], [0.58, 2.01, 13.59], [0.0, 0.0, 13.8], [0.0, 4.02, 13.8], [5.02, 6.03, 14.02], [2.88, 2.01, 14.12], [1.68, 4.46, 14.97], [1.68, 7.6, 14.97], [4.49, 3.58, 15.54], [4.49, 0.44, 15.54], [0.08, 6.03, 16.39], [2.22, 2.01, 16.49], [2.8, 0.0, 16.71], [2.8, 4.02, 16.71], [3.39, 6.03, 16.92], [5.53, 2.01, 17.02], [1.12, 4.46, 17.87], [1.12, 7.6, 17.87], [3.93, 3.58, 18.44], [3.93, 0.44, 18.44], [2.73, 6.03, 19.3], [0.58, 2.01, 19.39], [0.0, 0.0, 19.61], [0.0, 4.02, 19.61], [5.02, 6.03, 19.82], [2.88, 2.01, 19.92], [1.68, 4.46, 20.77], [1.68, 7.6, 20.77], [4.49, 3.58, 21.32], [4.49, 0.44, 21.32], [0.08, 6.03, 22.34], [2.3, 2.01, 22.36], [2.82, 8.02, 22.45], [2.82, 4.04, 22.45], [3.32, 6.03, 22.64], [5.57, 2.01, 22.76], [1.19, 4.3, 23.68], [1.18, 7.76, 23.68], [3.93, 3.69, 24.23], [3.93, 0.33, 24.22], [2.8, 6.02, 25.03], [0.36, 2.01, 25.08], [5.59, 7.97, 25.39], [5.59, 4.09, 25.39], [5.21, 6.03, 24.87], [2.64, 2.01, 25.27], [1.79, 4.18, 26.45], [1.79, 7.86, 26.45], [1.04, 4.01, 49.17], [5.32, 6.02, 49.19], [3.86, 1.99, 47.29], [2.5, 4.0, 47.29], [1.06, 4.0, 45.35], [5.29, 1.99, 45.35], [3.86, 1.99, 43.41], [2.49, 4.0, 43.41], [1.06, 4.0, 41.48], [5.29, 1.99, 41.48], [3.86, 1.99, 39.54], [2.49, 4.0, 39.54], [1.06, 4.0, 37.6], [5.29, 1.99, 37.6], [3.86, 1.99, 35.67], [2.49, 4.0, 35.66], [1.06, 4.0, 33.73], [5.29, 1.99, 33.73], [3.87, 1.99, 31.79], [2.49, 3.99, 31.78], [1.06, 4.0, 29.83], [5.29, 1.99, 29.85], [3.99, 1.99, 27.87], [2.57, 4.07, 27.96], [1.89, 4.01, 50.45], [4.48, 6.02, 50.42], [1.04, 8.03, 49.17], [5.32, 2.0, 49.19], [3.86, 6.01, 47.29], [2.5, 8.02, 47.29], [1.06, 8.02, 45.35], [5.29, 6.01, 45.35], [3.86, 6.01, 43.41], [2.49, 8.02, 43.41], [1.06, 8.02, 41.48], [5.29, 6.01, 41.48], [3.86, 6.01, 39.54], [2.49, 8.02, 39.54], [1.06, 8.02, 37.6], [5.29, 6.01, 37.6], [3.86, 6.01, 35.67], [2.49, 8.02, 35.66], [1.06, 8.02, 33.73], [5.29, 6.01, 33.73], [3.86, 6.01, 31.79], [2.49, 8.02, 31.78], [1.06, 8.02, 29.83], [5.31, 6.01, 29.88], [4.05, 6.01, 27.88], [2.57, 7.96, 27.96], [1.89, 8.03, 50.45], [4.48, 2.0, 50.42]], "largest_force_eV_per_A": 0.02}, "notes_on_the_results": {"warnings": ["Alone, the slab of SiGe has states deep in its gap, as a face that isn't fully reconstructed does. Its bare levels, the dipole and the work may therefore be far from a real surface's, and so may the line-up where the crystals hardly bond."]}, "run_times": ["structure search with the learned potential PET-MAD and D3 (122 atoms): 293 s on 16 vCPUs (AMD EPYC).", "r²SCAN+rVV10 potentials and edges of a bulk crystal in our DFT code, 2 runs (2 to 20 atoms): 3 to 6 s each on 16 vCPUs (AMD EPYC).", "HSE06 band edges of a bulk crystal in our DFT code (20 atoms): 122 s on 60 vCPUs (AMD EPYC).", "HSE06 band edges of a bulk crystal in our DFT code (2 atoms): 4 s on 16 vCPUs (AMD EPYC).", "r²SCAN+rVV10 relaxation of a slab in our DFT code, 3 runs (52 to 122 atoms): 52 to 998 s each on 16 vCPUs (Intel Xeon).", "r²SCAN+rVV10 single point of a slab in our DFT code, 3 runs (52 to 122 atoms): 57 to 436 s each on 16 vCPUs (Intel Xeon)."]}